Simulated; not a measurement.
{"series": "Covers on the 3.07 nm (111) film of Al3Sc (L12)", "what_changes": "the element on its upper face, at 3.5 atoms per nm²", "about": "These values are gathered from the members' own records, and the series may have further members that aren't given here. A pair of members is compared in the methods that have both. The methods disagree on it if two put it in opposite orders, each by more than any stated margin, and it's otherwise too close to tell if one is within that margin. Signs are counted likewise. A percentage is null where the mean size is within the margin. Agreement between methods doesn't show that they're right.", "quantities": [{"quantity": "the change in the ballistic conductance along [10-1], in % of the bare film's", "methods_and_checks": ["Plane-wave DFT in VASP, for perfect, free-standing cuts through the crystal, relaxed in r²SCAN, and scaled to each other method's lattice. The cover has one atom in each repeat of the bare film, or 3.5 per nm². It's perfectly ordered, so it changes the bands but scatters nothing. Its atoms lie 5.8 Å apart, in rows that are 5.0 Å apart and run at 60° to [10-1] and 30° to [1-21]. Sizes are nominal. The ballistic conductance counts the open channels at 300 K, and isn't a resistivity. It hasn't been checked against measurements."], "members": [{"member": "F", "r²SCAN": -3.0, "PBEsol": -4.0, "RPBE": -5.0}, {"member": "H", "r²SCAN": -1.0, "PBEsol": -2.0, "RPBE": -3.0}, {"member": "N", "r²SCAN": -6.0, "PBEsol": -6.0, "RPBE": -8.0}, {"member": "O", "r²SCAN": -4.0, "PBEsol": -3.0, "RPBE": -6.0}], "agreement": {"margin": 3.0, "all methods": {"on_each_member's_sign": {"agree": 1, "disagree": 0, "too_close_to_tell": 3}, "on_each_pair's_order": {"agree": 1, "disagree": 0, "too_close_to_tell": 5}}, "PBEsol against r²SCAN": {"on_each_member's_sign": {"agree": 1, "disagree": 0, "too_close_to_tell": 3}, "on_each_pair's_order": {"agree": 1, "disagree": 0, "too_close_to_tell": 5}, "mean_difference": -0.25, "mean_absolute_difference_as_percent_of_the_mean_size": 21.4, "mean_absolute_difference_in_changes_between_members_as_percent_of_their_mean_size": null}, "RPBE against r²SCAN": {"on_each_member's_sign": {"agree": 2, "disagree": 0, "too_close_to_tell": 2}, "on_each_pair's_order": {"agree": 1, "disagree": 0, "too_close_to_tell": 5}, "mean_difference": -2.0, "mean_absolute_difference_as_percent_of_the_mean_size": 57.1, "mean_absolute_difference_in_changes_between_members_as_percent_of_their_mean_size": null}}}, {"quantity": "the change in the ballistic conductance along [1-21], in % of the bare film's", "methods_and_checks": ["Plane-wave DFT in VASP, for perfect, free-standing cuts through the crystal, relaxed in r²SCAN, and scaled to each other method's lattice. The cover has one atom in each repeat of the bare film, or 3.5 per nm². It's perfectly ordered, so it changes the bands but scatters nothing. Its atoms lie 5.8 Å apart, in rows that are 5.0 Å apart and run at 60° to [10-1] and 30° to [1-21]. Sizes are nominal. The ballistic conductance counts the open channels at 300 K, and isn't a resistivity. It hasn't been checked against measurements."], "members": [{"member": "F", "r²SCAN": -5.0, "PBEsol": -4.0, "RPBE": -5.0}, {"member": "H", "r²SCAN": -2.0, "PBEsol": -2.0, "RPBE": -4.0}, {"member": "N", "r²SCAN": -6.0, "PBEsol": -6.0, "RPBE": -7.0}, {"member": "O", "r²SCAN": -2.0, "PBEsol": -2.0, "RPBE": -4.0}], "agreement": {"margin": 3.0, "all methods": {"on_each_member's_sign": {"agree": 2, "disagree": 0, "too_close_to_tell": 2}, "on_each_pair's_order": {"agree": 0, "disagree": 0, "too_close_to_tell": 6}}, "PBEsol against r²SCAN": {"on_each_member's_sign": {"agree": 2, "disagree": 0, "too_close_to_tell": 2}, "on_each_pair's_order": {"agree": 2, "disagree": 0, "too_close_to_tell": 4}, "mean_difference": 0.25, "mean_absolute_difference_as_percent_of_the_mean_size": 6.7, "mean_absolute_difference_in_changes_between_members_as_percent_of_their_mean_size": null}, "RPBE against r²SCAN": {"on_each_member's_sign": {"agree": 2, "disagree": 0, "too_close_to_tell": 2}, "on_each_pair's_order": {"agree": 0, "disagree": 0, "too_close_to_tell": 6}, "mean_difference": -1.25, "mean_absolute_difference_as_percent_of_the_mean_size": 33.3, "mean_absolute_difference_in_changes_between_members_as_percent_of_their_mean_size": null}}}]}